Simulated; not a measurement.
{"film": "amorphous In₂O₃", "defect": "one H in an oxygen vacancy", "series": "Single H atoms in oxygen vacancies in amorphous In₂O₃, from site to site", "method": "Plane-wave PAW DFT in our DFT code, at the one k-point (¼, ¼, ¼) and at the film's own fixed lattice. r²SCAN found the structures, with the middle of a smooth cutoff at 330 eV in the searches and then at 540 eV. HSE06, DD-PBE0 and HISS are single points at those structures, at 510 eV. DD-PBE0 has 1/ε∞ = 0.243 of exact exchange, by the film's calculated ε∞, and HISS is a double range-separated hybrid. An even number of electrons was relaxed without spin, and then tested for a lower magnetic state in r²SCAN, but in the hybrids only at saddles with a narrow gap. \"HSE06, relaxed\" is no single point, but has each structure converged again in HSE06. At each charge DFT relaxed starting structures about the site, and for a full shell that stayed there a learned potential proposed more. The lowest form at the site was taken, which needn't be the lowest in the cell. Where hops were searched, it then settled, step by step, into any lower minimum that it reaches with its electrons kept, either over less than 0.2 eV or, if that minimum is no hop away, by a way no higher than its lowest hop. Values are for the settled form unless they say otherwise. Only forms with the H on metal were searched, and a hydroxyl beside trapped electrons may lie lower. Further electrons count as the defect's if a metal within 4.2 Å of the H has a good share of them, so their trap may be a new bond beside it. Some starts at −1 moved metals or an O by 1 to 3 Å to make room for one, and how fast such a form arises is unknown. The learned potential followed up only the first round of those starts, and only where that gave a new or lower form. A hop moves an O or H by over 1.5 Å to another site, or changes what an H is bonded to. It keeps any trapped electrons at every minimum and saddle on its way, and in r²SCAN has a barrier back of at least 0.15 eV. Its barrier is r²SCAN's highest saddle over the start, with no zero-point energy or correction for images. Where it has several, those within 0.1 eV of that one were tested too, and some lower ones, as where its prefactor is large. Its rate adds the waiting time over any of them that lengthens the wait by a quarter or more in some method. An untested one may still be the slowest. A rate is along that one way, and counts no time in any minimum but the start. A hop's end may fall further. A single hop may be undone, so these aren't the activation energies of diffusion. Climbing-image nudged elastic bands (NEBs) ran towards the likeliest neighbouring minima. A saddle was sought at each hump, and any that converged was relaxed down both sides, until saddles, or NEBs with no hump, joined the two ends, or a few rounds had run. The lowest hops found are given, with each sort of end in turn. Rates are from harmonic transition-state theory with quantum modes and no thermal expansion, times Skodje and Truhlar's tunnelling factor for a parabolic barrier. A prefactor is one saddle's rate divided by exp(−barrier/kT), so it includes the zero-point energy, which the barrier leaves out. Every method's rate has r²SCAN's prefactor, in which any other mode within 15 cm⁻¹ of zero counts as 15. The modes are the whole cell's, at the lower cutoff. Structures and charges are r²SCAN's. In, Ga and Zn count as bonded to O within 2.65, 2.35 and 2.5 Å, and to H within 2.45, 2.2 and 2.25. A bond to O is broken or made if it passes that by 0.15 Å on both sides. Coordinates are in Å from the O, the vacant site, the H or the middle of two H.", "film's_making": "The film is modelled by 7 cubic, periodic and stoichiometric cells of 180 atoms, with no surface and no hydrogen of their own. A learned potential cooled each from a melt, at 30 K/ps from 1,900 to 700 K, at no pressure. Most compositions were cooled more slowly, but those like this one then tend to crystallise. 5 more of this film's cells were dropped for beginning to crystallise. r²SCAN relaxed the cells to zero pressure, though a cube keeps a shear stress of about 1 GPa, and aged them: it put a vacancy (neutral, and +2) or a proton at each O, or a hydride beside each metal atom, relaxed, undid that and relaxed again, and kept any form that was over 0.04 eV lower with no O–O or metal–metal bond. A wider search can still find lower ones. A sputtered or ALD film isn't made so, and its structure may differ.", "known_errors": "At 34 sites r²SCAN's search was repeated with twice the effort and another seed. Of their 50 lowest barriers, 37 stayed within 0.05 eV. The rest moved by a median of 24%, and three several-fold, mostly as the defect began in another form. At the full cutoff and with opposite finite differences, 12 hops' r²SCAN prefactors moved by 0.08 of a decade (root mean square; 20%), but the harmonic approximation itself wasn't tested. Converged again in cells eight times as large, in r²SCAN at the lower cutoff, 61 barriers moved by 0.10 eV (root mean square; 12% of their mean), and most where the defect rearranges the film widely. Nine more had saddles whose filled level lay over r²SCAN's conduction edge or within 0.3 eV of it, and at least four of those ionised. Even with their electrons kept at the defect, the nine fell by 25% on average (17% in HSE06 at those structures), and two by over 75%. At the same structures, 31 r²SCAN barriers differed in VASP by 0.05 eV (root mean square; 6%). Against the RPA at the same structures, 36 barriers of defects with H were on average 12% lower in r²SCAN, and 7 to 8% in HSE06 and DD-PBE0, while HISS's scattered by 12%. For 24 of bare vacancies, the root mean square difference was 5% in HSE06 and DD-PBE0, 10% in r²SCAN and 14% in HISS.", "lab_check": "We found no measured barrier or rate that is known to be this defect's, so these values are unchecked. Models of films' anneals and transistors' drift that were built on like calculations have missed their tests against measurements.", "cell": {"atoms": "In72 O108", "side_Å": 13.59, "film's_density_g/cm³": 6.77}, "site": "cell 7, site 78 (In4), an O that was chosen at random, apart from its cell's others", "charges": [{"charge": "+1", "start": {"vacant_O_site_in_the_perfect_film": {"its_metals_(and_how_many_O_each_has)": "In at 2.16 Å (5 O), In at 2.18 Å (6 O), In at 2.18 Å (6 O), In at 2.34 Å (6 O)", "Bader_charge_e": -1.3, "electron's_potential_energy_over_the_mean_at_O_eV": 0.06}, "hydrogen_is": "H on metal", "hydrogen": [{"nearest_O_Å": 2.653, "its_metals": "In at 2.04 Å (5 O), In at 2.08 Å (4 O), In at 2.44 Å (5 O)", "Bader_charge_e": -0.51}]}, "search": "36 relaxations at neighbouring places, 11 NEBs and 13 saddles", "ionising": "It can give electrons to the conduction band, as it becomes a hydroxyl. In r²SCAN the lowest such way found has its top 1.06 eV over the start. That is only an upper bound, and has no rate, since the band lies well over its true edge at this k-point. That way is lower than any hop that was found at this charge, so in r²SCAN it would probably ionise first.", "hops": [{"hop": "from H on metal to a hydroxyl", "saddles_on_the_way": 2, "H_moves_Å": [3.6], "film's_change": {"furthest_move": "O by 0.73 Å", "move_over_0.5_Å": "3 O and 1 In", "bonds_broken": "3 In–O", "bonds_made": "2 In–O"}, "saddle": {"its_unstable_mode_moves_most": "H", "hydrogen": [{"nearest_O_Å": 1.489, "its_metals": "In at 1.79 Å (3 O), In at 2.23 Å (5 O)", "Bader_charge_e": -0.07}], "atoms_within_3.5_Å_of_the_moving_H_xyz": "H 0.00 0.00 0.00; O -1.38 0.07 0.55; In 1.38 -0.81 -0.80; In -0.20 0.78 2.08; In -1.88 1.94 -0.39; O 0.14 -1.54 -2.36; O 1.65 -1.55 1.79; O -0.48 2.23 -1.86; O -0.84 2.72 1.36; O 2.38 0.48 -2.19; O -1.49 -2.89 0.57; In -2.96 -1.37 0.57; O -0.40 -1.03 3.28", "imaginary_wavenumber_cm⁻¹": 931}, "end": {"hydrogen_is": "a hydroxyl", "hydrogen": [{"nearest_O_Å": 1.005, "next_O_Å": 1.72, "between_those_O_Å": 2.7, "nearest_O's_metals": "In at 2.12 Å (6 O), In at 2.27 Å (5 O), In at 2.28 Å (6 O)", "Bader_charge_e": 0.63}], "trapped_electrons": {"of_the_highest_filled_level": "In with 4 O has 17% (and gains 0.62 e), In with 4 O has 14% (and gains 0.46 e)", "closest_of_those_metals": "In–In at 2.86 Å, against 3.36 in the perfect film"}}, "end_over_the_start_eV": {"r²SCAN": 0.05, "HSE06": 0.04, "DD-PBE0": 0.05, "HISS": 0.21, "HSE06, relaxed": 0.05}, "barrier_eV": {"r²SCAN": 1.74, "HSE06": 1.77, "DD-PBE0": 1.78, "HISS": 1.95, "HSE06, relaxed": 1.74}, "barrier's_range_across_methods": {"eV": 0.22, "percent_of_their_mean": 12}, "zero-point_change_eV": -0.03, "rates": {"100 °C": {"prefactor_THz": 160.0, "log10_of_the_rate_per_second": {"r²SCAN": -9.3, "HSE06": -9.8, "DD-PBE0": -9.9, "HISS": -12.2, "HSE06, relaxed": -9.3}, "range_in_decades": 2.9, "H's_rate_over_D's": 1.8}, "250 °C": {"prefactor_THz": 110.0, "log10_of_the_rate_per_second": {"r²SCAN": -2.7, "HSE06": -3.0, "DD-PBE0": -3.1, "HISS": -4.8, "HSE06, relaxed": -2.7}, "range_in_decades": 2.1, "H's_rate_over_D's": 1.5}, "400 °C": {"prefactor_THz": 100.0, "log10_of_the_rate_per_second": {"r²SCAN": 1.0, "HSE06": 0.7, "DD-PBE0": 0.7, "HISS": -0.6, "HSE06, relaxed": 1.0}, "range_in_decades": 1.6, "H's_rate_over_D's": 1.4}}}, {"hop": "H moves among the metals", "saddles_on_the_way": 2, "H_moves_Å": [4.33], "film's_change": {"furthest_move": "In by 0.77 Å", "move_over_0.5_Å": "1 In and 3 O", "bonds_broken": "1 In–O", "bonds_made": "2 In–O"}, "saddle": {"its_unstable_mode_moves_most": "O", "hydrogen": [{"nearest_O_Å": 2.323, "its_metals": "In at 1.89 Å (5 O), In at 2.03 Å (5 O)", "Bader_charge_e": -0.45}], "moving_O's_metals": "In at 2.01 Å (6 O), In at 2.08 Å (5 O), In at 2.16 Å (5 O)", "atoms_within_3.5_Å_of_the_moving_O_xyz": "O 0.00 0.00 0.00; In 1.50 0.56 1.22; In -1.38 -1.54 -0.24; In -0.12 1.72 -1.30; H 0.76 0.27 -2.41; O -2.09 1.08 -1.42; O 0.86 2.59 0.54; O 0.06 -3.05 -0.28; O 1.29 -1.20 2.57; O -1.63 -1.74 2.02; O 2.81 -1.34 0.41; O -1.33 -1.41 -2.50; O 0.37 1.39 2.97; In 1.38 -2.85 1.25; In 2.77 -1.09 -1.66; In -0.55 -0.45 3.42", "imaginary_wavenumber_cm⁻¹": 84}, "end": {"hydrogen_is": "H on metal", "hydrogen": [{"nearest_O_Å": 2.357, "its_metals": "In at 1.83 Å (5 O), In at 1.87 Å (5 O)", "Bader_charge_e": -0.44}]}, "end_over_the_start_eV": {"r²SCAN": 1.33, "HSE06": 1.51, "DD-PBE0": 1.5, "HISS": 1.75, "HSE06, relaxed": 1.46}, "barrier_eV": {"r²SCAN": 1.92, "HSE06": 2.04, "DD-PBE0": 2.03, "HISS": 2.25, "HSE06, relaxed": 1.99}, "barrier's_range_across_methods": {"eV": 0.32, "percent_of_their_mean": 16}, "zero-point_change_eV": -0.03, "rates": {"100 °C": {"prefactor_THz": 200.0, "log10_of_the_rate_per_second": {"r²SCAN": -11.6, "HSE06": -13.2, "DD-PBE0": -13.1, "HISS": -16.0, "HSE06, relaxed": -12.6}, "range_in_decades": 4.4, "H's_rate_over_D's": 0.8}, "250 °C": {"prefactor_THz": 220.0, "log10_of_the_rate_per_second": {"r²SCAN": -4.2, "HSE06": -5.3, "DD-PBE0": -5.2, "HISS": -7.3, "HSE06, relaxed": -4.8}, "range_in_decades": 3.1, "H's_rate_over_D's": 0.9}, "400 °C": {"prefactor_THz": 230.0, "log10_of_the_rate_per_second": {"r²SCAN": 0.0, "HSE06": -0.9, "DD-PBE0": -0.8, "HISS": -2.4, "HSE06, relaxed": -0.5}, "range_in_decades": 2.4, "H's_rate_over_D's": 0.9}}}]}], "note_on_the_runs": "A run of rough relaxations has up to four, with the time of all and the steps of the longest.", "run_times": ["rough r²SCAN relaxations of a search, in our DFT code, 9 runs (180 atoms): 440 to 879 s each on 8 vCPUs (AMD EPYC, Intel Xeon).", "rough r²SCAN bands, with their saddles and descents, in our DFT code, 11 runs (180 atoms): 165 to 1,735 s each on 8 vCPUs (AMD EPYC).", "r²SCAN saddle search and single point, in our DFT code, 3 runs (180 atoms): 257 to 333 s each on 8 vCPUs (AMD EPYC).", "single points in HSE06, DD-PBE0, HISS, with the search for lower states, in our DFT code, 4 runs (180 atoms): 43 to 113 s each on one H200.", "HSE06 saddle search and single point, in our DFT code, 2 runs (180 atoms): 45 to 47 s each on one H200.", "r²SCAN relaxation and single point, in our DFT code, 2 runs (180 atoms): 304 to 320 s each on 8 vCPUs (AMD EPYC).", "HSE06 relaxation and single point, in our DFT code, 2 runs (180 atoms): 23 to 36 s each on one H200.", "the whole cell's rough r²SCAN force constants, by finite differences, in our DFT code, 3 runs (180 atoms): 231 to 305 s each on one H200."]}